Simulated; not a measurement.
{"property": "ideal shear strength", "host": "SrF2", "host_structure": "fluorite-type", "load": "shear on (0 0 1) along [1 1 0]", "series": ["Ideal strengths of fluorite-type SrF2", "The ideal strength of fluorite-type crystals in shear on (0 0 1) along [1 1 0]"], "definition": "The crystal's (0 0 1) planes, whose normal is z, are sheared evenly towards [1 1 0], which is x, with its atoms and the other five stresses relaxed. The ideal strength is the first peak of the true stress against the engineering strain, along a path that keeps the cell's periodicity and the symmetry that the load leaves. It is an upper bound for a crystal with no defects, and real ones usually fail far below it.", "method": "r²SCAN, PBEsol and RPBE each relaxed the crystal and followed its own path, in VASP 6.6.1 (a patched build), in a cell of 3 atoms with 512 k-points and Gaussian smearing of 0.07 eV. All values are from plane waves to 600 eV and the PAW datasets Sr_sv_GW and F_GW_new. Stresses were corrected for the basis's Pulay stress. An optimiser of ours relaxed whatever the load's symmetry leaves free, until what was left should change the stress by about 1% or 0.02 GPa, though a point, even the peak, can be some 6% high where the crystal is about to give way. The highest point was then nudged, within that symmetry, and relaxed again more tightly. A fall of under 2% or 0.03 GPa isn't counted as a peak. The peak is the highest calculated point, so its strain can be off by half a step, and its stress can be about 2% low. HSE06 is a single point at r²SCAN's peak, on 125 k-points. Its stress is the slope of its energy along that path, with r²SCAN's change to the finer mesh added, so it only estimates its own peak. The runs had no spin. r²SCAN's path was tested near its highest stress, and further back if it was unstable there. The test took the phonons by finite displacements (Phonopy), at the 8 wavevectors of a supercell of 24 atoms with 21 k-points, and long waves in every direction from the elastic constants under that stress. It misses instabilities at other wavevectors, and any that has healed by that strain. Wavevectors are in the conventional cell's reciprocal vectors. Gaps are those on the k-mesh. There is no spin–orbit coupling, zero-point motion or temperature.", "known_errors": "On the cases calculated so far, the main method missed its check against published measurements, most of them taken from abstracts or at second hand: a crystal's lowest limit in shear differed from the stress at an indenter's first pop-in by 38% (1.9 GPa) at the median of 22 crystals, and was the higher in 12, and the order was right in 83% of the pairs whose measurements differ by over 30%. In a sample of cases, a finer k-mesh with less smearing moved most peaks by under 1%, but several metals' by up to 7%. Where a curve pauses, the mesh can also decide whether that pause counts as the first peak, and so change the value severalfold. Single points in a second code, our DFT code, on the same structures gave most peak stresses within 2%, and all over 1 GPa within 6%. Where PBEsol's peak was estimated in the same way as HSE06's, as a test, it missed that functional's own by 1% at the median, but by over 10% in a few cases.", "peak_stress_GPa": {"r2SCAN": 6.34, "PBEsol": 5.86, "RPBE": 3.59, "HSE06": 5.87}, "agreement": "The methods span 2.75 GPa, or 51% of their mean size.", "strain_at_the_peak_percent": {"r2SCAN": 28.0, "PBEsol": 26.5, "RPBE": 22.8}, "how_the_path_ends": {"r2SCAN, PBEsol and RPBE": "The stress passes through a smooth peak."}, "earlier_instability": "In r²SCAN the path becomes unstable at about 21.8% strain and 5.89 GPa, which is 93% of its highest stress, by a soft phonon at q = (0, 0, 1). Beyond that the crystal would leave this path. It may fail there, or turn into a less symmetric form that carries more, which wasn't followed.", "peak_stress_over_modulus_under_this_load_r2SCAN": 0.192, "unstrained_crystal": {"space_group": "Fm-3m (225)", "conventional_cell_to_which_the_indices_refer": {"r2SCAN": {"a_ang": 5.789}, "PBEsol": {"a_ang": 5.761}, "RPBE": {"a_ang": 5.965}}, "modulus_under_this_load_from_the_elastic_constants_r2SCAN_GPa": 33, "the_same_from_a_parabola_through_the_path's_first_three_points_r2SCAN_GPa": 33, "structure_r2SCAN": {"cell_ang": [[2.047, 2.047, 2.894], [2.047, -2.047, 2.894], [4.093, 0.0, 0.0]], "atoms_ang": ["Sr 0.000 0.000 0.000", "F 2.047 0.000 1.447", "F 6.140 0.000 4.341"]}}, "path_r2SCAN": {"columns": ["strain_percent", "stress_GPa", "energy_meV_per_atom", "volume_change_percent", "strain_along_z_percent", "the_F–F_bond_that_stretches_most_ang", "gap_eV"], "rows": ["0.0 | 0.0 | 0.0 | 0.0 | 0.0 | 2.894 | 7.6", "1.4 | 0.46 | 0.3 | 0.0 | 0.0 | 2.895 | 7.6", "3.5 | 1.14 | 2.0 | 0.0 | 0.0 | 2.899 | 7.6", "7.0 | 2.26 | 8.0 | 0.1 | 0.1 | 2.917 | 7.59", "10.5 | 3.32 | 17.9 | 0.3 | 0.2 | 2.946 | 7.57", "14.0 | 4.3 | 31.5 | 0.5 | 0.3 | 2.986 | 7.55", "17.5 | 5.15 | 48.4 | 0.7 | 0.6 | 3.042 | 7.52", "21.0 | 5.79 | 68.0 | 1.0 | 1.0 | 3.115 | 7.48", "24.5 | 6.19 | 89.7 | 1.4 | 1.6 | 3.207 | 7.44", "28.0 | 6.34 | 112.1 | 2.0 | 2.5 | 3.316 | 7.38", "31.5 | 6.13 | 134.0 | 2.8 | 3.7 | 3.441 | 7.31"]}, "tests_of_stability_r2SCAN": {"columns": ["strain_percent", "lowest_phonon", "stiffness_of_the_softest_long_wave_GPa"], "rows": ["14.0 | 2.51 THz at q = (0.5, -0.5, 0.5) | 25.1", "21.0 | 0.82 THz at q = (0, 0, 1) | 14.7", "24.5 | 1.46i THz at q = (0, 0, 1) | 7.4"]}, "path_PBEsol_strain_percent_and_stress_GPa": "0.0 0.0; 1.4 0.44; 3.5 1.1; 7.0 2.17; 10.5 3.18; 14.0 4.08; 17.5 4.87; 21.0 5.46; 24.5 5.81; 26.5 5.86; 28.0 5.84; 29.8 5.71; 31.5 5.51", "path_RPBE_strain_percent_and_stress_GPa": "0.0 0.0; 1.4 0.33; 3.5 0.81; 7.0 1.58; 10.5 2.29; 14.0 2.89; 17.5 3.32; 21.0 3.55; 21.9 3.58; 22.8 3.59; 24.5 3.56; 28.0 3.31", "at_the_highest_stress_r2SCAN": {"space_group": "C2/m (12)", "stresses_xx_yy_zz_yz_xz_xy_GPa_tension_positive": [0.0, 0.0, 0.0, 0.0, 6.34, 0.0], "bonds_in_the_cell_with_their_lengths_unstrained_and_here_ang": ["1 F–F: 2.89 to 3.32", "2 Sr–F: 2.51 to 2.83", "2 F–F: 2.89 to 3.06", "4 Sr–F: 2.51 to 2.51", "1 F–F: 2.89 to 2.86", "2 F–F: 2.89 to 2.75", "2 Sr–F: 2.51 to 2.37"], "structure": {"cell_ang": [[2.831, 2.062, 2.967], [2.831, -2.062, 2.967], [4.042, 0.0, 0.0]], "atoms_ang": ["Sr 0.000 0.000 0.000", "F 2.316 0.000 1.631", "F 7.389 0.000 4.303"]}}, "gaps_there_on_HSE06's_mesh_eV": {"HSE06": 8.78, "r2SCAN": 7.41}, "run_times": ["r²SCAN relaxation of the crystal, in VASP (3 atoms): 103 s on 16 vCPUs (AMD EPYC).", "r²SCAN relaxations along the path, in VASP (3 atoms): 453 s on 16 vCPUs (AMD EPYC).", "HSE06 single point at the peak, in VASP (3 atoms): 236 s on 32 vCPUs (Intel Xeon).", "r²SCAN single point at the peak, in VASP (3 atoms): 21 s on 16 vCPUs (AMD EPYC).", "r²SCAN phonons and stiffness of the unstrained crystal, in VASP (24 atoms): 442 s on 32 vCPUs (AMD EPYC).", "r²SCAN phonons and stiffness of the strained crystal, in VASP, 3 runs (24 atoms): 622 to 1,647 s each on 32 vCPUs (AMD EPYC, Intel Xeon).", "PBEsol relaxation of the crystal, in VASP (3 atoms): 14 s on 16 vCPUs (AMD EPYC).", "PBEsol relaxations along the path, in VASP (3 atoms): 335 s on 16 vCPUs (AMD EPYC).", "RPBE relaxation of the crystal, in VASP (3 atoms): 43 s on 16 vCPUs (AMD EPYC).", "RPBE relaxations along the path, in VASP (3 atoms): 323 s on 16 vCPUs (AMD EPYC)."]}